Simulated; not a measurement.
{"formula": "La2Ir4AlSn3", "space_group": "P-4m2", "property": "plasma frequency and Fermi velocity", "method": {"name": "r²SCAN", "program": "The DFT code and BoltzTraP2 26.3.1", "known_error": "In our tests on 28 metals, its plasma frequencies missed the measured ones by 13% in the median and were mostly too high, most of all in the magnets Fe and FeSn, at 1.7 and 2.6 times the measured."}, "notes": ["BoltzTraP2 interpolated the bands from 105 irreducible k-points. The sums over the Fermi surface are at 300 K, without spin–orbit coupling. The plasma frequency is Drude's, unscreened. All electrons are taken to have one mean free path λ, which isn't calculated. Correlations that make electrons heavier are left out."], "values": {"plasma_frequency_eV": 3.54, "rms_fermi_velocity_1e5_m_per_s": 3.87, "resistivity_times_mean_free_path_1e-16_ohm_m2": 16.6, "lowest_plasma_frequency_eV": 2.64, "highest_plasma_frequency_eV": 3.91, "resistivity_times_mean_free_path_along_best_axis_1e-16_ohm_m2": 14.1, "resistivity_times_mean_free_path_along_worst_axis_1e-16_ohm_m2": 25.5}, "structure": {"cell": {"a": 4.41, "c": 10.919}, "sites": [["La", "2g", 0, 0.5, 0.2531], ["Ir", "1a", 0, 0, 0], ["Ir", "1b", 0.5, 0.5, 0], ["Ir", "2g", 0, 0.5, 0.6285], ["Al", "1c", 0.5, 0.5, 0.5], ["Sn", "1d", 0, 0, 0.5], ["Sn", "2g", 0, 0.5, 0.8683]], "relaxed_in": "r²SCAN", "starting_structure": "a guess, made by putting other elements into a known structure and scaling its cell"}, "ground_state": {"method": "r²SCAN", "program": "dft", "energy_above_hull_meV_per_atom": 89, "magnetic_order": "none"}, "notes_on_the_results": {"notes": ["The plasma frequency is 3.91 eV in the ab plane and 2.64 along c, with a root mean square of 3.54. On their own k-mesh, these sums have 0.68 states per eV and atom at the Fermi level.", "The resistivity times λ is 14.1 × 10⁻¹⁶ Ω m² in the ab plane and 25.5 along c, with a harmonic mean of 16.6."]}, "run_times": {"this_property": ["r²SCAN single point with band energies (10 atoms, 200 k-points, bands at 50 k-points): 30 s on 4 vCPUs (AMD EPYC).", "r²SCAN single point with band energies, 2 runs (10 atoms, 200 k-points): 18 s (bands at 105 k-points) and 32 s (bands at 320 k-points) on 16 vCPUs (AMD EPYC).", "BoltzTraP2, band interpolation and Boltzmann transport, 2 runs (10 atoms, 7 bands): 4 s (50 irreducible k-points) and 4 s (105 irreducible k-points) on 4 vCPUs (AMD EPYC).", "Together these used 16 vCPU-minutes."]}}